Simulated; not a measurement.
{"material": "R3c BaB₂O₄(11-20) on C2/m Ga₂O₃(100)", "family": "junctions of semiconductors and insulators", "design": {"substrate": "Ga2O3", "film": "BaB2O4", "fit": 1}, "method": "One abrupt interface between two stoichiometric slabs in vacuum, at 0 K, with the film strained to the substrate. Indices are on the axes of each space group's standard setting. Each crystal was relaxed beforehand in r²SCAN+rVV10 in VASP. The learned potential PET-MAD ranked its faces and endings, and with D3 chose the arrangement, and but for magnetic metals and some other magnets set the film's thinning and inner displacements and each slab's far face, which DFT holds as they are. r²SCAN+rVV10 in our DFT code (PAW, 480 eV, dipole correction) relaxed up to 6 Å on each side of the interface, and the same atoms of each slab alone, for up to three pairs of endings. The values are those of the pair with the highest work of separation less the cost of its two cuts, which is the potential's less what the bare slabs gain in DFT. Band edges are those of the unstrained bulk crystals in HSE06, plus any spin–orbit shift from r²SCAN in VASP, lined up by the atoms' potentials in each slab's middle, and followed to the interface along any field there.", "check_against_measurements": {"summary": "The valence offsets were compared with published measurements on 103 pairs, whatever face was measured, and the conduction offsets on 40, many of them derived from measured gaps. They were 0.91 and 0.93 eV off (root mean square). Half of the valence offsets were within 0.38 eV, but 19 missed by over 1 eV, and the worst by 3.9 eV. Sorted afterwards, those with a face that is said to be made neutral by a partly filled plane, or with a warning of a field, did no better than predicting no change, and those with a gap of over 6 eV were about 1.2 eV off. The work and the dipole are unchecked. About a fifth of the library was added after this comparison: most of its magnets, ordered alloys and semimetals, every crystal of over 24 atoms, and those with Pr, Nd or a noble gas.", "properties": {"valence offset": {"bar": "missed, with a mean error in a change of 0.92 eV, against a bar of 0.35 and 1.76 for predicting no change", "least_change_taken_as_resolved": "0.95 eV"}, "conduction offset": {"bar": "missed, with a mean error in a change of 0.70 eV, against a bar of 0.35 and 1.42 for predicting no change", "least_change_taken_as_resolved": "0.95 eV"}}}, "known_limit": "Our DFT code often warns that a k-mesh, which is shifted off Γ, lacks the crystal's symmetry. For 107 bulk crystals with that warning, the HSE06 gaps were within 0.1 eV of VASP's. Its effect on the slabs is untested.", "warnings": ["Only those faces of BaB₂O₄ that have small cells were tried, so it may have one of lower energy.", "Nothing tests how far the two crystals would react in time, or whether this interface could be grown. Other faces, endings or oxygen contents can give very different values."], "caution": "Some of these results are doubtful; see the notes after them.", "substrate": {"formula": "Ga2O3", "space_group": "C2/m", "lattice_lengths_A": [12.235, 3.04, 5.807], "face": "(100)", "cells_in_the_ending": 1, "outer_planes_before_relaxing": "GaO₂, Ga at 1.0 Å, O₂ at 2.1 Å", "on_the_relaxed_bare_face": "each element's outermost atom lies at a depth of 0.0 Å for O and 0.3 Å for Ga", "hse06_gap_eV": 4.17, "r2scan_rvv10_gap_without_spin_orbit_coupling_eV": 2.97, "spin_orbit_coupling_included": true, "bare_ionisation_energy_eV": 8.13, "bare_electron_affinity_eV": 3.97}, "film": {"formula": "BaB2O4", "space_group": "R3c", "lattice_lengths_A": [12.534, 12.534, 12.445], "face": "(11-20)", "cells_in_the_ending": 1, "outer_planes_before_relaxing": "O₂, Ba₂O at 0.5 Å, BaO at 0.9 Å, B₂O₂ at 1.3 Å", "on_the_relaxed_bare_face": "each element's outermost atom lies at a depth of 0.0 Å for O, 0.4 Å for Ba and 1.2 Å for B", "note": "The lattice lengths are the unstrained crystal's, and the bare levels the strained film's.", "hse06_gap_eV": 6.72, "r2scan_rvv10_gap_without_spin_orbit_coupling_eV": 5.47, "spin_orbit_coupling_included": true, "bare_ionisation_energy_eV": 6.5, "bare_electron_affinity_eV": -0.22}, "fit": "1 cell of BaB₂O₄(11-20) on 5 of Ga₂O₃(100), with [1-10-1] along [02-1], in 88.3 Å² and 326 atoms; the film is strained by +1.7% and −3.6% in the plane and +0.0% along its normal", "values": {"valence_offset_eV": 0.32, "conduction_offset_eV": 2.87, "work_of_separation_J_per_m2": 0.71, "shortest_distance_across_A": 1.9, "interface_dipole_eV": -1.31, "alignment": "staggered (type II), with the lower conduction edge in Ga₂O₃ and the higher valence edge in BaB₂O₄"}, "standard_errors": {}, "definitions": {"valence_offset_eV": "The film's valence edge less the substrate's.", "conduction_offset_eV": "The film's conduction edge less the substrate's.", "work_of_separation_J_per_m2": "The energy to part the interface into two relaxed slabs, with the film still strained.", "shortest_distance_across_A": "The shortest distance between an atom of the substrate and one of the film.", "interface_dipole_eV": "How far joining raises the film's levels against the substrate's, from where a common vacuum level puts them."}, "search": ["the learned potential PET-MAD, with D3's dispersion, relaxed 32 placings, and has a work of separation of 0.72 J/m² for this one", "Ga₂O₃ ends, before relaxing and in one cell of its face, in GaO₂, Ga at 1.0 Å, O₂ at 2.1 Å", "BaB₂O₄ ends, before relaxing and in one cell of its face, in O₂, Ba₂O at 0.5 Å, BaO at 0.9 Å, B₂O₂ at 1.3 Å"], "other_endings": [], "bonding": "shortest distance across 1.90 Å (O–Ga, the film's atom first); contacts within 1.17 times their covalent radii and 0.7 Å of both atoms' shortest: O–Ga 1.1 per nm² at 1.90 Å, Ba–O 6.8 per nm² at 2.73–3.15 Å, Ba–Ga 4.5 per nm² at 3.25–3.47 Å", "structure": {"cell_A": [[-6.079, 5.807, 0.0], [-9.119, -5.807, 0.0], [0.0, 0.0, 56.0]], "symbols": "O O Ga Ga O O Ga Ga O O O O Ga Ga O O Ga Ga O O O O Ga Ga O O Ga Ga O O O O Ga Ga O O Ga Ga O O O O Ga Ga O O Ga Ga O O O O Ga Ga O O Ga Ga O O O O Ga Ga O O Ga Ga O O O O Ga Ga O O Ga Ga O O O O Ga Ga O O Ga Ga O O O O Ga Ga O O Ga Ga O O O O Ga Ga O O Ga Ga O O O O Ga Ga O O Ga Ga O O O O Ga Ga O O Ga Ga O O O O Ga Ga O O Ga Ga O O O O Ga Ga O O Ga Ga O O O O Ga Ga O O Ga Ga O O O O Ga Ga O O Ga Ga O O O O Ga Ga O O Ga Ga O O O O Ga Ga O O Ga Ga O O O O Ga Ga O O Ga Ga O O O O Ba Ba O O Ba B B O O B O O B O B O O B O O B O O B O B O O B O O B B Ba O O Ba Ba O O O O Ba Ba O O Ba B B O O B O O B O B O O B O O B O O B O B O O B O O B B Ba O O Ba Ba O O O O Ba Ba O O Ba B B O O B O O B O B O O B O O B O O B O B O O B O O B B Ba O O Ba Ba O O", "substrate_atoms": 200, "positions_from_the_learned_potential_A": [[-10.64, 1.22, 7.25], [-4.56, -1.28, 7.27], [-6.08, -0.03, 7.53], [-10.64, 2.87, 8.13], [-6.08, -2.95, 9.19], [-12.16, -0.01, 9.42], [-4.56, -0.04, 10.44], [-9.12, 2.96, 11.14], [-4.56, -1.65, 11.28], [-10.64, 1.57, 11.35], [-6.08, -3.06, 13.17], [-9.12, 0.14, 13.25], [-10.64, 1.35, 13.33], [-6.08, -1.47, 14.14], [-4.56, -1.51, 15.18], [-10.64, 1.48, 15.26], [-12.16, 1.44, 16.3], [-4.56, -1.38, 17.11], [-6.08, -0.16, 17.19], [-6.08, -2.77, 17.28], [-4.56, -1.6, 19.11], [-10.64, 1.6, 19.2], [-6.08, -3.0, 19.28], [-4.56, -0.01, 20.08], [-6.08, -0.05, 21.12], [-6.08, -2.86, 21.21], [-10.64, 2.9, 22.24], [-9.12, 0.08, 23.05], [-10.64, 1.29, 23.13], [-4.56, -1.31, 23.22], [-6.09, -0.13, 25.06], [-9.11, 3.08, 25.15], [-4.57, -1.53, 25.24], [-12.18, 1.47, 25.89], [-10.66, 1.44, 26.89], [-4.59, -1.42, 27.2], [-6.08, -1.43, 28.34], [-10.66, 1.46, 28.72], [-6.04, -3.13, 29.16], [-12.14, 0.15, 29.17], [-7.6, 1.22, 7.25], [-7.6, 4.52, 7.27], [-3.04, -0.03, 7.53], [-7.6, 2.87, 8.13], [-9.12, 2.85, 9.19], [-9.12, -0.01, 9.42], [-1.52, -0.04, 10.44], [-6.08, 2.96, 11.14], [-7.6, 4.15, 11.28], [-7.6, 1.57, 11.35], [-9.12, 2.75, 13.17], [-6.08, 0.14, 13.25], [-7.6, 1.35, 13.33], [-3.04, -1.47, 14.14], [-7.6, 4.3, 15.18], [-7.6, 1.48, 15.26], [-9.12, 1.44, 16.3], [-7.6, 4.43, 17.11], [-3.04, -0.16, 17.19], [-9.12, 3.03, 17.28], [-7.6, 4.21, 19.11], [-7.6, 1.6, 19.2], [-9.12, 2.81, 19.28], [-1.52, -0.01, 20.08], [-3.04, -0.05, 21.12], [-9.12, 2.94, 21.21], [-7.6, 2.9, 22.24], [-6.08, 0.08, 23.05], [-7.6, 1.29, 23.13], [-7.6, 4.49, 23.22], [-3.04, -0.16, 25.04], [-6.1, 3.07, 25.13], [-7.6, 4.28, 25.23], [-9.06, 1.47, 26.0], [-7.61, 1.44, 27.13], [-7.6, 4.4, 27.2], [-3.05, -1.43, 28.21], [-7.59, 1.45, 29.21], [-9.23, 2.77, 29.15], [-9.25, 0.21, 29.12], [-4.56, 1.22, 7.25], [-13.68, -1.28, 7.27], [-6.08, 5.78, 7.53], [-4.56, 2.87, 8.13], [-6.08, 2.85, 9.19], [-6.08, -0.01, 9.42], [-13.68, -0.04, 10.44], [-12.16, -2.85, 11.14], [-4.56, 4.15, 11.28], [-4.56, 1.57, 11.35], [-6.08, 2.75, 13.17], [-3.04, 0.14, 13.25], [-4.56, 1.35, 13.33], [-6.08, 4.34, 14.14], [-4.56, 4.3, 15.18], [-4.56, 1.48, 15.26], [-6.08, 1.44, 16.3], [-13.68, -1.38, 17.11], [-6.08, 5.64, 17.19], [-6.08, 3.03, 17.28], [-4.56, 4.21, 19.11], [-4.56, 1.6, 19.2], [-6.08, 2.81, 19.28], [-13.68, -0.01, 20.08], [-6.08, 5.76, 21.12], [-6.08, 2.94, 21.21], [-4.56, 2.9, 22.24], [-3.04, 0.08, 23.05], [-4.56, 1.29, 23.13], [-13.68, -1.31, 23.22], [-6.08, 5.67, 25.05], [-12.15, -2.71, 25.09], [-4.58, 4.26, 25.21], [-6.14, 1.46, 26.01], [-4.54, 1.45, 26.91], [-4.58, 4.36, 27.16], [-6.08, 4.37, 28.26], [-4.59, 1.51, 28.75], [-6.03, 2.73, 29.12], [-5.97, 0.21, 29.2], [-1.52, 1.22, 7.25], [-10.64, -1.28, 7.27], [-12.16, -0.03, 7.53], [-10.64, -2.94, 8.13], [-3.04, 2.85, 9.19], [-3.04, -0.01, 9.42], [-10.64, -0.04, 10.44], [-9.12, -2.85, 11.14], [-10.64, -1.65, 11.28], [-10.64, -4.23, 11.35], [-3.04, 2.75, 13.17], [-9.12, -5.67, 13.25], [-1.52, 1.35, 13.33], [-12.16, -1.47, 14.14], [-10.64, -1.51, 15.18], [-10.64, -4.32, 15.26], [-3.04, 1.44, 16.3], [-10.64, -1.38, 17.11], [-12.16, -0.16, 17.19], [-12.16, -2.77, 17.28], [-10.64, -1.6, 19.11], [-10.64, -4.21, 19.2], [-3.04, 2.81, 19.28], [-10.64, -0.01, 20.08], [-12.16, -0.05, 21.12], [-12.16, -2.86, 21.21], [-10.64, -2.91, 22.24], [-9.12, -5.73, 23.05], [-1.52, 1.29, 23.13], [-10.64, -1.31, 23.22], [-12.17, -0.15, 25.03], [-9.1, -2.72, 25.14], [-10.63, -1.52, 25.21], [-3.02, 1.47, 25.9], [-1.54, 1.43, 26.97], [-10.63, -1.41, 27.15], [-12.17, -1.44, 28.16], [-10.58, -4.35, 28.87], [-3.02, 2.76, 29.16], [-3.04, 0.24, 29.11], [-7.6, -4.59, 7.25], [-7.6, -1.28, 7.27], [-9.12, -0.03, 7.53], [-7.6, -2.94, 8.13], [-9.12, -2.95, 9.19], [-6.08, 5.8, 9.42], [-7.6, -0.04, 10.44], [-6.08, -2.85, 11.14], [-7.6, -1.65, 11.28], [-7.6, -4.23, 11.35], [-9.12, -3.06, 13.17], [-12.16, 0.14, 13.25], [-7.6, -4.45, 13.33], [-9.12, -1.47, 14.14], [-7.6, -1.51, 15.18], [-7.6, -4.32, 15.26], [-9.12, -4.36, 16.3], [-7.6, -1.38, 17.11], [-9.12, -0.16, 17.19], [-9.12, -2.77, 17.28], [-7.6, -1.6, 19.11], [-7.6, -4.21, 19.2], [-9.12, -3.0, 19.28], [-7.6, -0.01, 20.08], [-9.12, -0.05, 21.12], [-9.12, -2.86, 21.21], [-7.6, -2.91, 22.24], [-12.16, 0.08, 23.05], [-7.6, -4.51, 23.13], [-7.6, -1.31, 23.22], [-9.09, -0.13, 25.06], [-6.08, -2.71, 25.08], [-7.59, -1.51, 25.24], [-9.1, -4.34, 25.99], [-7.57, -4.39, 26.99], [-7.55, -1.41, 27.21], [-9.09, -1.41, 28.19], [-7.6, -4.34, 28.91], [-9.14, -3.09, 28.98], [-9.09, -5.6, 29.12], [-6.61, 3.93, 48.75], [-9.84, -4.71, 48.33], [-2.98, -1.25, 48.32], [-11.12, 0.99, 48.03], [-8.74, 1.88, 47.99], [-9.91, -1.27, 47.63], [-11.75, -3.12, 47.69], [-6.25, 4.04, 47.52], [-9.16, -4.62, 47.22], [-7.55, -1.8, 47.5], [-6.5, 1.08, 47.42], [-7.79, 1.54, 47.13], [-7.78, -4.85, 47.01], [-5.21, -2.32, 47.25], [-8.78, -1.45, 46.96], [-4.97, 3.79, 46.97], [-6.38, -1.93, 46.75], [-4.2, 0.7, 46.78], [-7.22, 4.41, 46.51], [-5.47, 0.99, 46.49], [-9.89, -4.21, 46.04], [-8.09, 1.65, 45.75], [-13.23, 1.09, 45.75], [-8.8, -1.31, 45.55], [-11.93, 0.87, 45.6], [-4.66, 3.85, 45.61], [-6.47, -1.72, 45.34], [-6.98, 4.54, 45.15], [-12.58, -2.34, 45.2], [-5.82, 1.27, 45.13], [-9.33, -4.02, 44.78], [-7.95, -4.31, 44.69], [-5.64, 4.33, 44.74], [-7.13, 1.59, 44.72], [-7.7, -1.48, 44.7], [-10.08, 3.03, 44.41], [-1.85, -1.01, 44.27], [-10.0, -3.62, 43.73], [-3.35, 1.12, 43.84], [-10.81, -0.96, 43.8], [-7.49, 1.87, 43.48], [-7.87, -1.41, 43.38], [-10.91, 1.49, 42.53], [-4.44, -1.04, 42.43], [-7.68, -3.82, 42.11], [-6.28, 4.08, 42.06], [-12.86, -0.82, 41.93], [-4.86, 1.9, 41.6], [-6.94, 0.12, 41.52], [-10.64, 1.51, 41.24], [-4.02, -1.22, 41.19], [-2.6, 1.43, 41.18], [-10.74, -1.48, 41.11], [-12.08, -1.1, 40.9], [-2.7, -1.6, 40.87], [-9.49, -5.11, 40.77], [-3.89, 1.74, 40.72], [-9.39, 1.2, 40.7], [-1.54, 1.11, 40.33], [-8.54, -1.98, 40.31], [-11.65, 1.81, 40.31], [-9.81, -1.7, 40.09], [-4.88, -1.01, 40.08], [-12.48, -1.01, 39.55], [-8.29, 4.1, 39.55], [-4.06, 1.81, 39.33], [-7.02, 3.83, 39.33], [-9.14, 1.1, 39.31], [-1.79, 1.2, 38.95], [-11.49, 1.74, 38.92], [-7.97, 0.69, 38.88], [-10.31, -1.59, 38.77], [-4.48, -1.09, 38.74], [-3.14, -1.48, 38.52], [-10.2, 1.43, 38.46], [-11.62, -1.22, 38.44], [-3.04, 1.51, 38.4], [-14.55, 0.13, 38.12], [-6.38, -3.9, 38.05], [-5.26, -0.82, 37.71], [-7.8, -1.73, 37.58], [-6.16, 1.99, 37.53], [-12.05, -1.03, 37.21], [-3.31, 1.49, 37.11], [-6.35, 4.39, 36.26], [-9.0, -3.94, 36.16], [-3.16, -0.97, 35.84], [-10.94, 1.12, 35.76], [-8.49, 2.17, 35.76], [-9.42, -0.99, 35.31], [-11.56, -2.77, 35.24], [-6.13, 4.39, 34.96], [-8.62, -4.15, 34.9], [-7.15, -1.52, 34.89], [-6.4, 1.44, 34.96], [-7.74, 1.81, 34.74], [-7.32, -4.54, 34.51], [-4.93, -2.32, 34.45], [-8.45, -1.21, 34.44], [-4.91, 4.06, 34.37], [-6.11, -1.9, 34.02], [-4.21, 0.9, 34.22], [-7.18, 4.68, 34.08], [-5.48, 1.14, 33.97], [-9.52, -3.96, 33.83], [-8.16, 1.78, 33.41], [-12.99, 1.08, 33.15], [-8.62, -1.17, 33.06], [-11.71, 0.79, 32.89], [-4.76, 3.9, 32.97], [-6.37, -1.83, 32.65], [-7.13, 4.45, 32.68], [-12.69, -2.31, 32.54], [-5.99, 1.13, 32.65], [-9.2, -4.15, 32.45], [-7.89, -4.55, 32.17], [-5.89, 4.08, 32.18], [-7.3, 1.46, 32.32], [-7.62, -1.51, 32.08], [-10.17, 2.79, 31.84], [-2.18, -1.25, 32.0], [-10.14, -3.92, 31.56], [-3.4, 0.99, 31.71], [-10.63, -1.26, 31.29], [-7.84, 1.5, 31.12], [-7.93, -1.52, 30.83]], "relaxed_positions_A": [[-10.64, 1.22, 7.25], [-4.56, -1.28, 7.27], [-6.08, -0.03, 7.53], [-10.64, 2.87, 8.13], [-6.08, -2.95, 9.19], [-12.16, -0.01, 9.42], [-4.56, -0.04, 10.44], [-9.12, 2.96, 11.14], [-4.56, -1.65, 11.28], [-10.64, 1.57, 11.35], [-6.08, -3.06, 13.17], [-9.12, 0.14, 13.25], [-10.64, 1.35, 13.33], [-6.08, -1.47, 14.14], [-4.56, -1.51, 15.18], [-10.64, 1.48, 15.26], [-12.16, 1.44, 16.3], [-4.56, -1.38, 17.11], [-6.08, -0.16, 17.19], [-6.08, -2.77, 17.28], [-4.56, -1.6, 19.11], [-10.64, 1.6, 19.2], [-6.08, -3.0, 19.28], [-4.56, -0.01, 20.08], [-6.08, -0.05, 21.12], [-6.08, -2.86, 21.21], [-10.64, 2.9, 22.24], [-9.12, 0.08, 23.05], [-10.64, 1.29, 23.13], [-4.56, -1.31, 23.22], [-6.09, -0.13, 25.05], [-9.11, 3.08, 25.15], [-4.57, -1.53, 25.25], [-12.19, 1.47, 25.89], [-10.66, 1.44, 26.88], [-4.59, -1.42, 27.19], [-6.09, -1.44, 28.34], [-10.66, 1.46, 28.71], [-6.04, -3.14, 29.14], [-12.14, 0.14, 29.15], [-7.6, 1.22, 7.25], [-7.6, 4.52, 7.27], [-3.04, -0.03, 7.53], [-7.6, 2.87, 8.13], [-9.12, 2.85, 9.19], [-9.12, -0.01, 9.42], [-1.52, -0.04, 10.44], [-6.08, 2.96, 11.14], [-7.6, 4.15, 11.28], [-7.6, 1.57, 11.35], [-9.12, 2.75, 13.17], [-6.08, 0.14, 13.25], [-7.6, 1.35, 13.33], [-3.04, -1.47, 14.14], [-7.6, 4.3, 15.18], [-7.6, 1.48, 15.26], [-9.12, 1.44, 16.3], [-7.6, 4.43, 17.11], [-3.04, -0.16, 17.19], [-9.12, 3.03, 17.28], [-7.6, 4.21, 19.11], [-7.6, 1.6, 19.2], [-9.12, 2.81, 19.28], [-1.52, -0.01, 20.08], [-3.04, -0.05, 21.12], [-9.12, 2.94, 21.21], [-7.6, 2.9, 22.24], [-6.08, 0.08, 23.05], [-7.6, 1.29, 23.13], [-7.6, 4.49, 23.22], [-3.04, -0.16, 25.04], [-6.1, 3.07, 25.13], [-7.6, 4.28, 25.24], [-9.06, 1.47, 26.0], [-7.61, 1.43, 27.13], [-7.6, 4.4, 27.19], [-3.05, -1.43, 28.21], [-7.59, 1.44, 29.2], [-9.23, 2.77, 29.13], [-9.26, 0.21, 29.09], [-4.56, 1.22, 7.25], [-13.68, -1.28, 7.27], [-6.08, 5.78, 7.53], [-4.56, 2.87, 8.13], [-6.08, 2.85, 9.19], [-6.08, -0.01, 9.42], [-13.68, -0.04, 10.44], [-12.16, -2.85, 11.14], [-4.56, 4.15, 11.28], [-4.56, 1.57, 11.35], [-6.08, 2.75, 13.17], [-3.04, 0.14, 13.25], [-4.56, 1.35, 13.33], [-6.08, 4.34, 14.14], [-4.56, 4.3, 15.18], [-4.56, 1.48, 15.26], [-6.08, 1.44, 16.3], [-13.68, -1.38, 17.11], [-6.08, 5.64, 17.19], [-6.08, 3.03, 17.28], [-4.56, 4.21, 19.11], [-4.56, 1.6, 19.2], [-6.08, 2.81, 19.28], [-13.68, -0.01, 20.08], [-6.08, 5.76, 21.12], [-6.08, 2.94, 21.21], [-4.56, 2.9, 22.24], [-3.04, 0.08, 23.05], [-4.56, 1.29, 23.13], [-13.68, -1.31, 23.22], [-6.08, 5.67, 25.05], [-12.15, -2.72, 25.09], [-4.57, 4.26, 25.21], [-6.14, 1.46, 26.02], [-4.54, 1.45, 26.91], [-4.58, 4.36, 27.15], [-6.08, 4.37, 28.26], [-4.58, 1.51, 28.74], [-6.03, 2.73, 29.09], [-5.96, 0.21, 29.18], [-1.52, 1.22, 7.25], [-10.64, -1.28, 7.27], [-12.16, -0.03, 7.53], [-10.64, -2.94, 8.13], [-3.04, 2.85, 9.19], [-3.04, -0.01, 9.42], [-10.64, -0.04, 10.44], [-9.12, -2.85, 11.14], [-10.64, -1.65, 11.28], [-10.64, -4.23, 11.35], [-3.04, 2.75, 13.17], [-9.12, -5.67, 13.25], [-1.52, 1.35, 13.33], [-12.16, -1.47, 14.14], [-10.64, -1.51, 15.18], [-10.64, -4.32, 15.26], [-3.04, 1.44, 16.3], [-10.64, -1.38, 17.11], [-12.16, -0.16, 17.19], [-12.16, -2.77, 17.28], [-10.64, -1.6, 19.11], [-10.64, -4.21, 19.2], [-3.04, 2.81, 19.28], [-10.64, -0.01, 20.08], [-12.16, -0.05, 21.12], [-12.16, -2.86, 21.21], [-10.64, -2.91, 22.24], [-9.12, -5.73, 23.05], [-1.52, 1.29, 23.13], [-10.64, -1.31, 23.22], [-12.17, -0.15, 25.03], [-9.1, -2.73, 25.15], [-10.63, -1.53, 25.22], [-3.02, 1.47, 25.91], [-1.54, 1.43, 26.98], [-10.63, -1.41, 27.15], [-12.17, -1.45, 28.15], [-10.58, -4.36, 28.89], [-3.02, 2.75, 29.15], [-3.04, 0.23, 29.11], [-7.6, -4.59, 7.25], [-7.6, -1.28, 7.27], [-9.12, -0.03, 7.53], [-7.6, -2.94, 8.13], [-9.12, -2.95, 9.19], [-6.08, 5.8, 9.42], [-7.6, -0.04, 10.44], [-6.08, -2.85, 11.14], [-7.6, -1.65, 11.28], [-7.6, -4.23, 11.35], [-9.12, -3.06, 13.17], [-12.16, 0.14, 13.25], [-7.6, -4.45, 13.33], [-9.12, -1.47, 14.14], [-7.6, -1.51, 15.18], [-7.6, -4.32, 15.26], [-9.12, -4.36, 16.3], [-7.6, -1.38, 17.11], [-9.12, -0.16, 17.19], [-9.12, -2.77, 17.28], [-7.6, -1.6, 19.11], [-7.6, -4.21, 19.2], [-9.12, -3.0, 19.28], [-7.6, -0.01, 20.08], [-9.12, -0.05, 21.12], [-9.12, -2.86, 21.21], [-7.6, -2.91, 22.24], [-12.16, 0.08, 23.05], [-7.6, -4.51, 23.13], [-7.6, -1.31, 23.22], [-9.1, -0.14, 25.05], [-6.09, -2.71, 25.08], [-7.59, -1.51, 25.24], [-9.11, -4.34, 26.01], [-7.56, -4.39, 27.0], [-7.55, -1.41, 27.2], [-9.08, -1.42, 28.2], [-7.6, -4.34, 28.92], [-9.14, -3.1, 28.95], [-9.09, -5.61, 29.11], [-6.62, 3.94, 48.7], [-9.85, -4.7, 48.28], [-2.99, -1.24, 48.27], [-11.13, 1.0, 47.98], [-8.75, 1.88, 47.95], [-9.92, -1.26, 47.58], [-11.77, -3.11, 47.64], [-6.26, 4.05, 47.47], [-9.18, -4.61, 47.17], [-7.56, -1.8, 47.45], [-6.51, 1.09, 47.38], [-7.8, 1.55, 47.09], [-7.8, -4.84, 46.96], [-5.22, -2.31, 47.21], [-8.79, -1.44, 46.91], [-4.98, 3.79, 46.92], [-6.4, -1.93, 46.7], [-4.22, 0.7, 46.73], [-7.23, 4.42, 46.46], [-5.49, 1.0, 46.44], [-9.9, -4.2, 46.0], [-8.11, 1.66, 45.7], [-13.24, 1.1, 45.71], [-8.81, -1.3, 45.5], [-11.94, 0.88, 45.55], [-4.67, 3.86, 45.56], [-6.49, -1.72, 45.3], [-6.99, 4.55, 45.1], [-12.59, -2.34, 45.15], [-5.84, 1.27, 45.08], [-9.34, -4.01, 44.74], [-7.96, -4.31, 44.64], [-5.66, 4.34, 44.69], [-7.15, 1.6, 44.67], [-7.71, -1.47, 44.65], [-10.09, 3.04, 44.36], [-1.86, -1.0, 44.22], [-10.02, -3.61, 43.68], [-3.36, 1.12, 43.79], [-10.83, -0.95, 43.75], [-7.5, 1.88, 43.43], [-7.89, -1.41, 43.34], [-10.93, 1.49, 42.48], [-4.46, -1.03, 42.38], [-7.7, -3.81, 42.06], [-6.3, 4.08, 42.01], [-12.87, -0.81, 41.88], [-4.88, 1.91, 41.55], [-6.96, 0.13, 41.48], [-10.66, 1.51, 41.19], [-4.03, -1.21, 41.14], [-2.62, 1.44, 41.13], [-10.75, -1.47, 41.06], [-12.1, -1.09, 40.85], [-2.72, -1.59, 40.82], [-9.5, -5.1, 40.72], [-3.91, 1.75, 40.67], [-9.4, 1.21, 40.65], [-1.55, 1.11, 40.28], [-8.55, -1.97, 40.26], [-11.67, 1.82, 40.26], [-9.82, -1.7, 40.04], [-4.89, -1.01, 40.04], [-12.49, -1.0, 39.51], [-8.3, 4.11, 39.5], [-4.07, 1.82, 39.29], [-7.03, 3.84, 39.28], [-9.15, 1.11, 39.27], [-1.81, 1.21, 38.9], [-11.5, 1.75, 38.87], [-7.98, 0.7, 38.83], [-10.32, -1.59, 38.72], [-4.49, -1.09, 38.69], [-3.15, -1.47, 38.48], [-10.21, 1.44, 38.42], [-11.63, -1.21, 38.4], [-3.06, 1.52, 38.36], [-14.56, 0.13, 38.07], [-6.4, -3.9, 38.0], [-5.27, -0.81, 37.67], [-7.82, -1.72, 37.53], [-6.18, 2.0, 37.48], [-12.06, -1.03, 37.16], [-3.33, 1.5, 37.07], [-6.37, 4.4, 36.21], [-9.02, -3.93, 36.11], [-3.17, -0.97, 35.82], [-10.96, 1.13, 35.72], [-8.51, 2.16, 35.72], [-9.44, -0.98, 35.2], [-11.57, -2.76, 35.21], [-6.14, 4.4, 34.91], [-8.64, -4.15, 34.85], [-7.16, -1.5, 34.81], [-6.41, 1.44, 34.93], [-7.75, 1.81, 34.71], [-7.34, -4.53, 34.46], [-4.94, -2.3, 34.39], [-8.46, -1.2, 34.34], [-4.9, 4.09, 34.34], [-6.12, -1.88, 33.96], [-4.22, 0.89, 34.19], [-7.18, 4.68, 34.03], [-5.49, 1.13, 33.94], [-9.54, -3.98, 33.77], [-8.17, 1.76, 33.37], [-13.0, 1.09, 33.1], [-8.62, -1.19, 32.96], [-11.73, 0.79, 32.85], [-4.75, 3.9, 32.94], [-6.36, -1.83, 32.58], [-7.12, 4.44, 32.63], [-12.67, -2.32, 32.52], [-5.99, 1.12, 32.62], [-9.21, -4.16, 32.4], [-7.9, -4.54, 32.12], [-5.87, 4.08, 32.14], [-7.3, 1.45, 32.3], [-7.61, -1.51, 31.98], [-10.15, 2.79, 31.82], [-2.15, -1.26, 31.93], [-10.15, -3.93, 31.49], [-3.4, 0.97, 31.72], [-10.66, -1.25, 31.27], [-7.84, 1.5, 31.09], [-7.89, -1.51, 30.73]], "largest_force_eV_per_A": 0.055}, "notes_on_the_results": {"warnings": ["Alone, the slab of BaB₂O₄ has rearranged, moving an atom of O by 1.4 Å. Its bare levels are that slab's, and the work is measured against it."]}, "run_times": ["structure search with the learned potential PET-MAD and D3 (326 atoms): 1,088 s on 16 vCPUs (AMD EPYC).", "r²SCAN+rVV10 potentials and edges of a bulk crystal in our DFT code, 2 runs (10 to 42 atoms): 6 to 18 s each on 16 vCPUs (AMD EPYC).", "HSE06 band edges of a bulk crystal in our DFT code (10 atoms): 10 s on 16 vCPUs (AMD EPYC).", "HSE06 band edges of a bulk crystal in our DFT code (42 atoms): 25 s on 60 vCPUs (AMD EPYC).", "r²SCAN+rVV10 relaxation of a slab in our DFT code, 3 runs (126 to 326 atoms): 99 to 1,433 s each on 16 vCPUs (AMD EPYC).", "r²SCAN+rVV10 single point of a slab in our DFT code (326 atoms): 837 s on 60 vCPUs (Intel Xeon).", "r²SCAN+rVV10 single point of a slab in our DFT code, 2 runs (126 to 200 atoms): 78 to 187 s each on 16 vCPUs (AMD EPYC)."]}